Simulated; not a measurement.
{"material": "P6₃/mmc InSe(0001) on R3m Sb₂TeSe₂(0001)", "family": "junctions of semiconductors and insulators", "design": {"substrate": "Sb2TeSe2", "film": "InSe", "fit": 1}, "method": "One abrupt interface between two stoichiometric slabs in vacuum, at 0 K, with the film strained to the substrate. Indices are on the axes of each space group's standard setting. Each crystal was relaxed beforehand in r²SCAN+rVV10 in VASP. The learned potential PET-MAD ranked its faces and endings, and with D3 chose the arrangement, and but for magnetic metals and some other magnets set the film's thinning and inner displacements and each slab's far face, which DFT holds as they are. r²SCAN+rVV10 in our DFT code (PAW, 480 eV, dipole correction) relaxed up to 6 Å on each side of the interface, and the same atoms of each slab alone, for up to three pairs of endings. The values are those of the pair with the highest work of separation less the cost of its two cuts, which is the potential's less what the bare slabs gain in DFT. Band edges are those of the unstrained bulk crystals in HSE06, plus any spin–orbit shift, lined up by the atoms' potentials in each slab's middle, and followed to the interface along any field there. The spin–orbit shifts of Sb₂TeSe₂ are HSE06's own, on that build. They're how far the whole zone's edges move, against the mean potential, when the coupling is turned on. The spin–orbit shifts of InSe are from r²SCAN in VASP. A bare slab's levels follow its field only until a band edge reaches the Fermi level, but the dipole follows it all the way, as the joined cell's levels do.", "check_against_measurements": {"summary": "The valence offsets were compared with published measurements on 103 pairs, whatever face was measured, and the conduction offsets on 40, many of them derived from measured gaps. They were 0.91 and 0.93 eV off (root mean square). Half of the valence offsets were within 0.38 eV, but 19 missed by over 1 eV, and the worst by 3.9 eV. Sorted afterwards, those with a face that is said to be made neutral by a partly filled plane, or with a warning of a field, did no better than predicting no change, and those with a gap of over 6 eV were about 1.2 eV off. The work and the dipole are unchecked. About a fifth of the library was added after this comparison: most of its magnets, ordered alloys and semimetals, every crystal of over 24 atoms, and those with Pr, Nd or a noble gas.", "properties": {"valence offset": {"bar": "missed, with a mean error in a change of 0.92 eV, against a bar of 0.35 and 1.76 for predicting no change", "least_change_taken_as_resolved": "0.95 eV"}, "conduction offset": {"bar": "missed, with a mean error in a change of 0.70 eV, against a bar of 0.35 and 1.42 for predicting no change", "least_change_taken_as_resolved": "0.95 eV"}}}, "known_limit": "Our DFT code often warns that a k-mesh, which is shifted off Γ, lacks the crystal's symmetry. For 107 bulk crystals with that warning, the HSE06 gaps were within 0.1 eV of VASP's. Its effect on the slabs is untested.", "warnings": ["Nothing tests how far the two crystals would react in time, or whether this interface could be grown. Other faces, endings or oxygen contents can give very different values."], "caution": "Some of these results are doubtful; see the notes after them.", "substrate": {"formula": "Sb2TeSe2", "space_group": "R3m", "lattice_lengths_A": [4.113, 4.113, 29.757], "face": "(0001)", "cells_in_the_ending": 1, "outer_planes_before_relaxing": "Te, Sb at 1.8 Å", "on_the_relaxed_bare_face": "each element's outermost atom lies at a depth of 0.0 Å for Te, 1.8 Å for Sb and 3.6 Å for Se", "hse06_gap_eV": 0.33, "r2scan_rvv10_gap_without_spin_orbit_coupling_eV": 0.57, "spin_orbit_coupling_included": true, "bare_ionisation_energy_eV": null, "bare_electron_affinity_eV": null}, "film": {"formula": "InSe", "space_group": "P6_3/mmc", "lattice_lengths_A": [4.026, 4.026, 16.911], "face": "(0001)", "cells_in_the_ending": 1, "outer_planes_before_relaxing": "Se, In at 1.3 Å", "on_the_relaxed_bare_face": "each element's outermost atom lies at a depth of 0.0 Å for Se and 1.2 Å for In", "note": "The lattice lengths are the unstrained crystal's, and the bare levels the strained film's.", "hse06_gap_eV": 1.12, "r2scan_rvv10_gap_without_spin_orbit_coupling_eV": 0.81, "spin_orbit_coupling_included": true, "bare_ionisation_energy_eV": 5.72, "bare_electron_affinity_eV": 4.6}, "fit": "1 cell of InSe(0001) on 1 of Sb₂TeSe₂(0001), with [1-210] along [1-210], in 14.7 Å² and 27 atoms; the film is strained by +2.2% and +2.2% in the plane and −1.3% along its normal", "values": {"valence_offset_eV": -0.57, "conduction_offset_eV": 0.22, "work_of_separation_J_per_m2": 0.28, "shortest_distance_across_A": 3.89, "interface_dipole_eV": 0.2, "alignment": "straddling (type I), with the lower conduction edge in Sb₂TeSe₂ and the higher valence edge in Sb₂TeSe₂"}, "standard_errors": {"valence_offset_eV": 0.2, "conduction_offset_eV": 0.2, "interface_dipole_eV": 0.2}, "definitions": {"valence_offset_eV": "The film's valence edge less the substrate's.", "conduction_offset_eV": "The film's conduction edge less the substrate's.", "work_of_separation_J_per_m2": "The energy to part the interface into two relaxed slabs, with the film still strained.", "shortest_distance_across_A": "The shortest distance between an atom of the substrate and one of the film.", "interface_dipole_eV": "How far joining raises the film's levels against the substrate's, from where a common vacuum level puts them.", "standard_errors": "Rough allowances for tied endings, a field in a slab, charge in r²SCAN's bands or a semimetal's gap on the k-mesh. They aren't statistical, and leave out the method's own error."}, "search": ["the learned potential PET-MAD, with D3's dispersion, relaxed 32 placings, and has a work of separation of 0.31 J/m² for this one", "Sb₂TeSe₂ ends, before relaxing and in one cell of its face, in Te, Sb at 1.8 Å", "InSe ends, before relaxing and in one cell of its face, in Se, In at 1.3 Å"], "other_endings": [], "bonding": "shortest distance across 3.89 Å (Se–Te, the film's atom first); contacts within 1.17 times their covalent radii and 0.7 Å of both atoms' shortest: none", "structure": {"cell_A": [[4.113, 0.0, 0.0], [-2.057, 3.562, 0.0], [0.0, 0.0, 64.8]], "symbols": "Se Sb Se Sb Te Se Sb Se Sb Te Se Sb Se Sb Te Se In In Se Se In In Se Se In In Se", "substrate_atoms": 15, "positions_from_the_learned_potential_A": [[0.01, 2.37, 6.51], [-2.05, 3.56, 8.0], [2.06, 1.19, 9.83], [0.0, 2.37, 11.68], [0.0, 0.0, 13.45], [2.06, 1.19, 16.44], [-0.0, 2.37, 17.95], [0.0, 0.0, 19.75], [2.06, 1.19, 21.6], [0.0, 2.37, 23.37], [0.0, 0.0, 26.36], [2.06, 1.19, 27.86], [0.0, 2.38, 29.67], [2.05, 3.56, 31.54], [2.05, 1.18, 33.28], [0.0, 2.39, 58.29], [-0.0, 0.02, 57.07], [0.0, 0.01, 54.27], [0.0, 2.38, 53.05], [0.0, 0.01, 49.96], [0.0, 2.38, 48.74], [-0.0, 2.38, 45.94], [-0.0, 0.01, 44.72], [0.0, 2.38, 41.6], [0.0, 0.01, 40.39], [-2.05, 3.56, 37.59], [0.0, 2.37, 36.35]], "relaxed_positions_A": [[0.01, 2.37, 6.51], [-2.05, 3.56, 8.0], [2.06, 1.19, 9.83], [0.0, 2.37, 11.68], [0.0, 0.0, 13.45], [2.06, 1.19, 16.44], [0.0, 2.37, 17.95], [0.0, 0.0, 19.75], [2.06, 1.19, 21.6], [0.0, 2.37, 23.37], [0.0, 0.0, 26.36], [2.06, 1.19, 27.86], [-0.0, 2.38, 29.69], [2.05, 3.56, 31.52], [2.05, 1.19, 33.29], [-0.0, 2.39, 58.3], [-0.0, 0.01, 57.08], [0.0, 0.0, 54.28], [0.0, 2.38, 53.06], [0.0, 0.0, 49.96], [0.0, 2.38, 48.74], [-0.0, 2.38, 45.94], [-0.0, 0.0, 44.72], [0.0, 2.38, 41.6], [0.0, 0.0, 40.39], [-2.06, 3.56, 37.6], [-0.0, 2.38, 36.38]], "largest_force_eV_per_A": 0.022}, "notes_on_the_results": {"warnings": ["The slab of Sb₂TeSe₂ carries a field, by which its levels are put 0.66 eV lower at the interface than in its middle. The values are less sure for that.", "In the slab of Sb₂TeSe₂, the elements' potentials have shifted from the bulk's by amounts that differ by 0.31 eV, and their mean places its edges.", "Spin–orbit coupling may close or invert Sb₂TeSe₂'s gap, so its edges may be out by a few tenths of an eV.", "In r²SCAN's narrower gaps the two crystals' bands overlap, so charge that passes between them may make the offsets too small.", "The comparison with measurements had no search of the whole zone, and took every spin–orbit shift from r²SCAN, so it doesn't test how the edges of Sb₂TeSe₂ are found here."], "why_null": "Values of bare_ionisation_energy_eV and bare_electron_affinity_eV that aren't known to be sound are left out."}, "run_times": ["structure search with the learned potential PET-MAD and D3 (27 atoms): 63 s on 16 vCPUs (AMD EPYC).", "r²SCAN+rVV10 potentials and edges of a bulk crystal in our DFT code, 2 runs (5 to 8 atoms): 6 to 8 s each on 16 vCPUs (AMD EPYC, Intel Xeon).", "HSE06 band edges of a bulk crystal in our DFT code, 2 runs (5 to 8 atoms): 14 to 21 s each on 16 vCPUs (Intel Xeon).", "r²SCAN+rVV10 relaxation of a slab in our DFT code, 3 runs (12 to 27 atoms): 13 to 63 s each on 16 vCPUs (AMD EPYC).", "r²SCAN+rVV10 single point of a slab in our DFT code, 3 runs (12 to 27 atoms): 8 to 31 s each on 16 vCPUs (AMD EPYC).", "HSE06 band edges of Sb₂TeSe₂, at listed points and over the zone, in our DFT code (5 atoms): 22 s on 16 vCPUs (Intel Xeon).", "HSE06 band edges of Sb₂TeSe₂ over the zone, without and with spin–orbit coupling, each started from r²SCAN, in our DFT code (5 atoms): 251 s on 16 vCPUs (Intel Xeon).", "HSE06 band edges of InSe, at listed points and over the zone, in our DFT code (8 atoms): 12 s on 16 vCPUs (Intel Xeon)."]}